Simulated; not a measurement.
{"formula": "Cm2(C2O4)3·6H2O", "space_group": "P-1", "property": "magnetic ordering temperature, exchange couplings and magnons", "method": {"name": "r²SCAN+rVV10 fit to collinear orders' energies, with a classical Monte Carlo", "program": "The DFT code and UppASD 6.0.2", "known_error": "Our tests had too few crystals with such spins to give its error."}, "notes": ["These values belong to the calculated collinear order, which may well not be the real one, and another order would have others.", "The couplings are from the energies of collinear orders, with the relaxed crystal held. 16 runs were made, in cells of up to 76 atoms. The k-meshes have 12 to 24 points.", "The Curie–Weiss temperature is much rougher than an ordering temperature, and can have the wrong sign where couplings compete.", "With the same couplings, quantum spins S would have mean-field and Curie–Weiss temperatures (S + 1)/S times as large as these classical ones.", "The remaining notes are on the crystal's structure and ground state.", "Nearly all the compounds of Cm from which the hull is built are copies of like elements' compounds, so a missing competing phase is likelier than usual.", "The gap in r²SCAN+rVV10 is typically 20 to 30% too narrow, by our tests.", "With spin–orbit coupling a gap in r²SCAN+rVV10 is usually too narrow, so it needn't be nearer the real one than the gap without.", "r²SCAN+rVV10 can choose the wrong magnetic order, or give one to a crystal that really has none."], "caution": "Some of these results are doubtful; see the notes after them.", "structure": {"cell": {"a": 5.962, "b": 7.454, "c": 8.784, "alpha": 98.02, "beta": 99.66, "gamma": 96.1}, "sites": [["Cm", "2i", 0.0096, 0.3134, 0.2935], ["H", "2i", 0.0401, 0.3633, 0.8781], ["H", "2i", 0.2112, 0.6865, 0.2165], ["H", "2i", 0.3556, 0.7446, 0.0082], ["H", "2i", 0.3838, 0.9619, 0.287], ["H", "2i", 0.4157, 0.0932, 0.7971], ["H", "2i", 0.4568, 0.6453, 0.8686], ["C", "2i", 0.0822, 0.0656, 0.9678], ["C", "2i", 0.1215, 0.9814, 0.4869], ["C", "2i", 0.4458, 0.5252, 0.5722], ["O", "2i", 0.0647, 0.6113, 0.2113], ["O", "2i", 0.1328, 0.2263, 0.0405], ["O", "2i", 0.15, 0.0026, 0.8465], ["O", "2i", 0.2023, 0.8528, 0.5443], ["O", "2i", 0.2194, 0.0848, 0.4091], ["O", "2i", 0.2306, 0.4892, 0.5551], ["O", "2i", 0.3167, 0.6578, 0.9109], ["O", "2i", 0.4218, 0.8733, 0.2047], ["O", "2i", 0.4206, 0.4023, 0.3046]], "relaxed_in": "r²SCAN+rVV10", "starting_structure": "a guess, made by putting other elements into another crystal's structure, with its cell estimated from like compounds, by learned potentials and a fit to DFT's volumes"}, "values": {"neel_temperature_K": null}, "ground_state": {"method": "r²SCAN+rVV10", "program": "dft", "energy_above_hull_meV_per_atom": 27, "magnetic_order": "antiferromagnetic", "kind_of_order_is_decided_in_this_method": false}, "notes_on_the_results": {"notes": ["Because of the f moments of Cm, none of the figures below is given as a value.", "They are fitted to E = −Σ J e·e over pairs of unit vectors, so a positive J favours parallel spins. There are 7 couplings, out to 7.5 Å, which take in those of longer bonds. The fit misses the energies by 0.00 meV per spin, where those energies span 0.44 meV per spin. The spins are Cm 7.0 μB, by the orders' net moments. Spin–orbit coupling is left out, and the functional describes the f moments of Cm badly, so what follows may be far from the truth.", "The chief couplings in meV, each with the first atom's number of such neighbours and how their spins lie: Cm–Cm −0.08 (1 at 4.28 Å, opposed), −0.06 (2 at 5.96 Å, parallel), −0.01 (1 at 6.18 Å, opposed), −0.12 (1 at 6.31 Å, opposed), −0.09 (1 at 6.43 Å, opposed), −0.10 (1 at 6.46 Å, opposed), 0.00 (2 at 7.45 Å, parallel).", "All of one atom's couplings add up to: Cm +0.27 meV. In such a sum each counts as positive where it favours this order. In the model, parallel spins lie 0.40 meV per spin above this order, with the structure held.", "Cooled in UppASD, the model ends in a spiral or canted state, 0.05 meV per spin below this order. That gain is 27.7% of the cooled state's energy. In that state the Cm–Cm pairs at 4.28 Å that are opposed in this order have a mean cosine of −0.17, and the Cm–Cm pairs at 5.96 Å that are parallel in this order have a mean cosine of −0.77.", "In a classical Monte Carlo (UppASD) the cooled state orders at 0.75 K, against 1.4 K in mean field. That state isn't the collinear order that was calculated. The Curie–Weiss temperature is −2.0 K for these classical spins.", "The remaining notes are on the crystal's structure and ground state.", "The magnetic order is undecided, since the lowest states are too close to rank with confidence.", "The gap depends on the order: in r²SCAN+rVV10 and on the same k-points, another state, with a net moment of 7.0 μB per formula unit, has a gap that is 0.10 eV narrower."]}, "run_times": {"this_property": ["r²SCAN+rVV10 single point, 16 runs (spin-polarised): from 29 s (38 atoms, 24 k-points) to 5.6 min (76 atoms, 18 k-points) on 16 vCPUs (Intel Xeon), summing to 29 min.", "UppASD, classical Heisenberg Monte Carlo temperature scan with the model's ground state (2 spins and 9 couplings per cell, supercells of some thousands of spins): 34 s on 16 vCPUs (AMD EPYC).", "Together these used 7.8 vCPU-hours."]}}